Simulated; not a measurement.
{"material": "F-43m AlSb(110) on I-42d SiO₂(100)", "family": "junctions of semiconductors and insulators", "design": {"substrate": "SiO2 I-42d", "film": "AlSb", "fit": 1}, "method": "One abrupt interface between two stoichiometric slabs in vacuum, at 0 K, with the film strained to the substrate. Indices are on the axes of each space group's standard setting. Each crystal was relaxed beforehand in r²SCAN+rVV10 in VASP. The learned potential PET-MAD ranked its faces and endings, and with D3 chose the arrangement, and but for magnetic metals and some other magnets set the film's thinning and inner displacements and each slab's far face, which DFT holds as they are. r²SCAN+rVV10 in our DFT code (PAW, 480 eV, dipole correction) relaxed up to 6 Å on each side of the interface, and the same atoms of each slab alone, for up to three pairs of endings. The values are those of the pair with the highest work of separation less the cost of its two cuts, which is the potential's. That pair's bare substrate is then looked up in a table, made once beforehand, of the slabs that this library's calculations relaxed for the same cut of that face. The lowest in the same cell and on the same k-mesh is taken, unless one on another mesh, or in a smaller cell that tiles this one, is clearly lower. Any with more paired anions is passed over. The table's slab is run as it stands, in this cell and on this k-mesh, and here it's 1.06 J/m² lower than the search's own. So the work of separation, the substrate's bare levels and the dipole are that slab's. The bare film is the search's own, and may not be its lowest. The field that carries the joined cell's band edges to the interface is still fitted with the search's own slab. Band edges are those of the unstrained bulk crystals in HSE06, plus any spin–orbit shift, lined up by the atoms' potentials in each slab's middle, and followed to the interface along any field there. The spin–orbit shifts of AlSb are from r²SCAN in VASP.", "check_against_measurements": {"summary": "The valence offsets were compared with published measurements on 103 pairs, whatever face was measured, and the conduction offsets on 40, many of them derived from measured gaps. They were 0.91 and 0.93 eV off (root mean square). Half of the valence offsets were within 0.38 eV, but 19 missed by over 1 eV, and the worst by 3.9 eV. Sorted afterwards, those with a face that is said to be made neutral by a partly filled plane, or with a warning of a field, did no better than predicting no change, and those with a gap of over 6 eV were about 1.2 eV off. The work and the dipole are unchecked. About a fifth of the library was added after this comparison: most of its magnets, ordered alloys and semimetals, every crystal of over 24 atoms, and those with Pr, Nd or a noble gas.", "properties": {"valence offset": {"bar": "missed, with a mean error in a change of 0.92 eV, against a bar of 0.35 and 1.76 for predicting no change", "least_change_taken_as_resolved": "0.95 eV"}, "conduction offset": {"bar": "missed, with a mean error in a change of 0.70 eV, against a bar of 0.35 and 1.42 for predicting no change", "least_change_taken_as_resolved": "0.95 eV"}}}, "known_limit": "Our DFT code often warns that a k-mesh, which is shifted off Γ, lacks the crystal's symmetry. For 107 bulk crystals with that warning, the HSE06 gaps were within 0.1 eV of VASP's. Its effect on the slabs is untested.", "warnings": ["Nothing tests how far the two crystals would react in time, or whether this interface could be grown. Other faces, endings or oxygen contents can give very different values."], "caution": "Some of these results are doubtful; see the notes after them.", "substrate": {"formula": "SiO2", "space_group": "I-42d", "lattice_lengths_A": [4.886, 4.886, 7.298], "face": "(100)", "cells_in_the_ending": 1, "outer_planes_before_relaxing": "O, O at 0.7 Å, Si₂ at 1.2 Å, O at 1.7 Å (the cut goes through a plane of O₂, and leaves it partly filled, with O)", "on_the_relaxed_bare_face": "each element's outermost atom lies at a depth of 0.0 Å for O and 1.2 Å for Si", "hse06_gap_eV": 7.83, "r2scan_rvv10_gap_without_spin_orbit_coupling_eV": 6.53, "spin_orbit_coupling_included": false, "bare_ionisation_energy_eV": 9.82, "bare_electron_affinity_eV": 1.99}, "film": {"formula": "AlSb", "space_group": "F-43m", "lattice_lengths_A": [6.165, 6.165, 6.165], "face": "(110)", "cells_in_the_ending": 1, "outer_planes_before_relaxing": "AlSb, AlSb at 2.2 Å", "on_the_relaxed_bare_face": "each element's outermost atom lies at a depth of 0.0 Å for Sb and 0.8 Å for Al", "note": "The lattice lengths are the unstrained crystal's, and the bare levels the strained film's.", "hse06_gap_eV": 1.55, "r2scan_rvv10_gap_without_spin_orbit_coupling_eV": 1.45, "spin_orbit_coupling_included": true, "bare_ionisation_energy_eV": 5.06, "bare_electron_affinity_eV": 3.51}, "fit": "4 cells of AlSb(110) on 3 of SiO₂(100), with [1-10] along [011], in 107.0 Å² and 232 atoms; the film is strained by +2.5% and −2.9% in the plane and +0.4% along its normal", "values": {"valence_offset_eV": 4.06, "conduction_offset_eV": -2.21, "work_of_separation_J_per_m2": 0.71, "shortest_distance_across_A": 1.72, "interface_dipole_eV": -0.69, "alignment": "straddling (type I), with the lower conduction edge in AlSb and the higher valence edge in AlSb"}, "standard_errors": {}, "definitions": {"valence_offset_eV": "The film's valence edge less the substrate's.", "conduction_offset_eV": "The film's conduction edge less the substrate's.", "work_of_separation_J_per_m2": "The energy to part the interface into two relaxed slabs, with the film still strained.", "shortest_distance_across_A": "The shortest distance between an atom of the substrate and one of the film.", "interface_dipole_eV": "How far joining raises the film's levels against the substrate's, from where a common vacuum level puts them."}, "search": ["the learned potential PET-MAD, with D3's dispersion, relaxed 32 placings, and has a work of separation of 1.72 J/m² for this one, against its own bare slabs", "SiO₂ ends, before relaxing and in one cell of its face, in O, O at 0.7 Å, Si₂ at 1.2 Å, O at 1.7 Å (the cut goes through a plane of O₂, and leaves it partly filled, with O)", "AlSb ends, before relaxing and in one cell of its face, in AlSb, AlSb at 2.2 Å"], "other_endings": [], "bonding": "shortest distance across 1.72 Å (Al–O, the film's atom first); contacts within 1.17 times their covalent radii and 0.7 Å of both atoms' shortest: Al–O 1.9 per nm² at 1.72–1.74 Å, Sb–O 0.9 per nm² at 1.99 Å, Al–Si 0.9 per nm² at 2.53 Å, Sb–Si 1.9 per nm² at 2.60–2.68 Å", "structure": {"cell_A": [[4.886, 7.298, 0.0], [-9.771, 7.298, 0.0], [0.0, 0.0, 56.0]], "symbols": "O O Si Si O O O O Si Si O O O O Si Si O O O O Si Si O O O O Si Si O O O O Si Si O O O O Si Si O O O O Si Si O O O O Si Si O O O O Si Si O O O O Si Si O O O O Si Si O O O O Si Si O O O O Si Si O O O O Si Si O O O O Si Si O O O O Si Si O O O O Si Si O O O O Si Si O O O O Si Si O O O O Si Si O O O O Si Si O O O O Si Si O O O O Si Si O O Al Sb Al Sb Al Sb Al Sb Al Sb Al Sb Al Sb Al Sb Al Sb Al Sb Al Sb Al Sb Al Sb Al Sb Al Sb Al Sb Al Sb Al Sb Al Sb Al Sb Al Sb Al Sb Al Sb Al Sb Al Sb Al Sb Al Sb Al Sb Al Sb Al Sb Al Sb Al Sb Al Sb Al Sb Al Sb Al Sb Al Sb Al Sb Al Sb Al Sb Al Sb Al Sb Al Sb Al Sb", "substrate_atoms": 144, "positions_from_the_learned_potential_A": [[-0.8, 8.05, 6.53], [-3.82, 10.04, 7.21], [-5.05, 8.93, 7.59], [-2.72, 10.58, 8.17], [-1.26, 10.05, 8.32], [-3.02, 11.89, 8.99], [-4.34, 8.31, 8.97], [-6.03, 6.36, 9.65], [-7.28, 5.53, 10.2], [-4.84, 7.34, 10.15], [-8.48, 6.47, 10.69], [-0.53, 8.21, 11.4], [-1.92, 11.85, 11.39], [-3.66, 10.03, 12.09], [-0.0, 9.12, 12.62], [-2.44, 10.95, 12.62], [-1.22, 10.03, 13.15], [-2.97, 11.86, 13.84], [-4.36, 8.21, 13.84], [-6.11, 6.39, 14.54], [-2.44, 12.77, 15.06], [-4.89, 7.3, 15.06], [-3.66, 13.68, 15.59], [-0.53, 8.21, 16.29], [-1.92, 11.86, 16.29], [-3.66, 10.03, 16.98], [-0.0, 9.12, 17.51], [-2.44, 10.95, 17.51], [-1.22, 10.03, 18.03], [-2.97, 11.86, 18.73], [-4.36, 8.21, 18.73], [-6.11, 6.39, 19.42], [-2.44, 12.77, 19.95], [-4.89, 7.3, 19.95], [-8.55, 6.38, 20.48], [-0.37, 8.23, 21.25], [-1.93, 11.79, 21.1], [-3.32, 9.61, 21.89], [0.13, 9.15, 22.5], [-2.35, 10.83, 22.32], [-0.99, 10.23, 22.9], [-3.1, 11.72, 23.43], [-4.48, 8.23, 23.85], [-6.45, 6.54, 23.99], [-2.57, 12.69, 24.6], [-5.21, 7.16, 24.82], [-3.85, 13.43, 25.27], [-1.66, 11.88, 25.66], [-5.68, 8.05, 6.53], [1.07, 2.74, 7.21], [-0.17, 1.63, 7.59], [2.17, 3.28, 8.17], [-6.15, 10.05, 8.32], [1.86, 4.59, 8.99], [0.54, 1.02, 8.97], [3.74, 6.36, 9.65], [2.49, 5.53, 10.2], [-9.73, 7.34, 10.15], [1.29, 6.47, 10.69], [-5.41, 8.21, 11.4], [2.97, 4.55, 11.39], [1.22, 2.74, 12.09], [-4.89, 9.12, 12.62], [-7.33, 10.95, 12.62], [-6.11, 10.03, 13.15], [1.92, 4.56, 13.84], [0.53, 0.91, 13.84], [3.66, 6.39, 14.54], [2.44, 5.47, 15.06], [0.0, 0.0, 15.06], [1.22, 6.39, 15.59], [-5.41, 8.21, 16.29], [2.97, 4.56, 16.29], [1.22, 2.74, 16.98], [-4.89, 9.12, 17.51], [-7.33, 10.95, 17.51], [-6.11, 10.03, 18.03], [1.92, 4.56, 18.73], [0.53, 0.91, 18.73], [3.66, 6.39, 19.42], [2.44, 5.47, 19.95], [0.0, 0.0, 19.95], [1.22, 6.38, 20.47], [-5.36, 8.1, 21.26], [2.89, 4.5, 21.15], [-8.24, 9.57, 21.88], [-4.71, 9.0, 22.44], [-7.17, 10.72, 22.3], [-5.75, 10.16, 22.75], [2.01, 4.06, 23.63], [0.31, 0.78, 23.74], [3.41, 6.23, 24.36], [2.21, 5.2, 24.73], [4.66, 7.12, 24.94], [0.75, 5.89, 24.65], [2.39, 4.59, 26.2], [-0.8, 0.76, 6.53], [1.07, 10.04, 7.21], [-0.17, 8.93, 7.59], [-2.72, 3.28, 8.17], [-1.26, 2.75, 8.32], [-3.02, 4.59, 8.99], [0.54, 8.31, 8.97], [-1.14, 6.36, 9.65], [-2.4, 5.53, 10.2], [0.04, 7.34, 10.15], [-3.59, 6.47, 10.69], [-0.53, 0.91, 11.4], [-1.92, 4.55, 11.39], [1.22, 10.03, 12.09], [-0.0, 1.82, 12.62], [-2.44, 3.65, 12.62], [-1.22, 2.74, 13.15], [-2.97, 4.56, 13.84], [0.53, 8.21, 13.84], [-1.22, 6.39, 14.54], [-2.44, 5.47, 15.06], [-0.0, 7.3, 15.06], [-3.66, 6.39, 15.59], [-0.53, 0.91, 16.29], [-1.92, 4.56, 16.29], [1.22, 10.03, 16.98], [-0.0, 1.82, 17.51], [-2.44, 3.65, 17.51], [-1.22, 2.74, 18.03], [-2.97, 4.56, 18.73], [0.53, 8.21, 18.73], [-1.22, 6.39, 19.42], [-2.44, 5.47, 19.95], [-0.0, 7.3, 19.95], [-3.66, 6.38, 20.47], [-0.53, 0.87, 21.21], [-1.88, 4.52, 21.11], [-3.39, 2.63, 22.16], [0.12, 1.7, 22.43], [-2.2, 3.7, 22.44], [-0.88, 2.9, 22.88], [-2.59, 4.79, 23.56], [0.33, 8.31, 23.87], [-1.62, 6.84, 25.03], [-2.59, 5.52, 24.99], [-0.05, 7.24, 24.99], [-4.08, 6.09, 25.26], [-2.26, 4.44, 26.12], [-4.16, 8.62, 48.67], [-6.41, 7.5, 49.47], [-7.39, 8.35, 47.13], [2.34, 3.75, 46.99], [-3.77, 8.37, 44.82], [-6.24, 7.42, 44.87], [-7.42, 8.36, 42.66], [2.33, 3.76, 42.66], [-3.76, 8.36, 40.47], [-6.22, 7.41, 40.47], [-7.42, 8.36, 38.28], [2.33, 3.76, 38.28], [-3.76, 8.36, 36.09], [-6.22, 7.41, 36.09], [-7.42, 8.36, 33.9], [2.33, 3.76, 33.9], [-3.76, 8.36, 31.72], [-6.26, 7.45, 31.63], [-7.51, 8.42, 29.4], [2.26, 3.77, 29.68], [-3.98, 8.53, 28.19], [-6.14, 7.38, 27.33], [0.72, 4.97, 48.67], [-1.52, 3.85, 49.47], [-2.51, 4.7, 47.13], [-2.54, 7.4, 46.99], [1.12, 4.72, 44.82], [-1.36, 3.78, 44.87], [-2.53, 4.71, 42.66], [-2.56, 7.41, 42.66], [1.13, 4.71, 40.47], [-1.34, 3.76, 40.47], [-2.53, 4.71, 38.28], [-2.56, 7.41, 38.28], [1.13, 4.71, 36.09], [-1.34, 3.76, 36.09], [-2.53, 4.71, 33.9], [-2.56, 7.41, 33.9], [1.05, 4.74, 31.79], [-1.36, 3.68, 31.78], [-2.48, 4.55, 29.55], [-2.36, 7.23, 29.71], [1.34, 4.94, 27.52], [-1.05, 3.66, 27.47], [-6.61, 4.97, 48.67], [-3.96, 11.15, 49.47], [-4.95, 12.0, 47.13], [-0.1, 0.1, 46.99], [-6.21, 4.72, 44.82], [-3.8, 11.07, 44.87], [-4.98, 12.0, 42.66], [-0.12, 0.11, 42.66], [-6.2, 4.71, 40.47], [-3.78, 11.05, 40.47], [-4.98, 12.0, 38.28], [-0.12, 0.11, 38.28], [-6.2, 4.71, 36.09], [-3.78, 11.05, 36.09], [-4.98, 12.0, 33.9], [-0.12, 0.11, 33.9], [-6.16, 4.74, 31.67], [-3.75, 11.06, 31.75], [-5.01, 11.96, 29.58], [4.72, 7.37, 29.4], [-1.75, 12.0, 27.39], [-4.13, 10.93, 27.39], [-1.72, 1.33, 48.67], [0.92, 7.5, 49.47], [-0.06, 8.35, 47.13], [-4.99, 3.75, 46.99], [-1.32, 1.07, 44.82], [1.09, 7.42, 44.87], [-0.09, 8.36, 42.66], [-5.0, 3.76, 42.66], [-1.31, 1.06, 40.47], [1.1, 7.41, 40.47], [-0.09, 8.36, 38.28], [-5.0, 3.76, 38.28], [-1.31, 1.06, 36.09], [1.1, 7.41, 36.09], [-0.09, 8.36, 33.9], [-5.0, 3.76, 33.9], [-1.26, 1.0, 31.66], [1.14, 7.43, 31.72], [-0.05, 8.47, 29.55], [-5.02, 3.82, 29.41], [-1.18, 0.93, 27.02], [1.08, 7.61, 27.32]], "relaxed_positions_A": [[-0.8, 8.05, 6.53], [-3.82, 10.04, 7.21], [-5.05, 8.93, 7.59], [-2.72, 10.58, 8.17], [-1.26, 10.05, 8.32], [-3.02, 11.89, 8.99], [-4.34, 8.31, 8.97], [-6.03, 6.36, 9.65], [-7.28, 5.53, 10.2], [-4.84, 7.34, 10.15], [-8.48, 6.47, 10.69], [-0.53, 8.21, 11.4], [-1.92, 11.85, 11.39], [-3.66, 10.03, 12.09], [0.0, 9.12, 12.62], [-2.44, 10.95, 12.62], [-1.22, 10.03, 13.15], [-2.97, 11.86, 13.84], [-4.36, 8.21, 13.84], [-6.11, 6.39, 14.54], [-2.44, 12.77, 15.06], [-4.89, 7.3, 15.06], [-3.66, 13.68, 15.59], [-0.53, 8.21, 16.29], [-1.92, 11.86, 16.29], [-3.66, 10.03, 16.98], [0.0, 9.12, 17.51], [-2.44, 10.95, 17.51], [-1.22, 10.03, 18.03], [-2.97, 11.86, 18.73], [-4.36, 8.21, 18.73], [-6.11, 6.39, 19.42], [-2.44, 12.77, 19.95], [-4.89, 7.3, 19.95], [-8.55, 6.38, 20.48], [-0.36, 8.23, 21.24], [-1.92, 11.78, 21.09], [-3.32, 9.61, 21.88], [0.13, 9.14, 22.5], [-2.35, 10.83, 22.31], [-0.99, 10.23, 22.89], [-3.11, 11.72, 23.42], [-4.48, 8.23, 23.84], [-6.45, 6.52, 23.95], [-2.56, 12.68, 24.59], [-5.22, 7.15, 24.8], [-3.83, 13.44, 25.27], [-1.66, 11.86, 25.64], [-5.68, 8.05, 6.53], [1.07, 2.74, 7.21], [-0.17, 1.63, 7.59], [2.17, 3.28, 8.17], [-6.15, 10.05, 8.32], [1.86, 4.59, 8.99], [0.54, 1.02, 8.97], [3.74, 6.36, 9.65], [2.49, 5.53, 10.2], [-9.73, 7.34, 10.15], [1.29, 6.47, 10.69], [-5.41, 8.21, 11.4], [2.97, 4.55, 11.39], [1.22, 2.74, 12.09], [-4.89, 9.12, 12.62], [-7.33, 10.95, 12.62], [-6.11, 10.03, 13.15], [1.92, 4.56, 13.84], [0.53, 0.91, 13.84], [3.66, 6.39, 14.54], [2.44, 5.47, 15.06], [0.0, 0.0, 15.06], [1.22, 6.39, 15.59], [-5.41, 8.21, 16.29], [2.97, 4.56, 16.29], [1.22, 2.74, 16.98], [-4.89, 9.12, 17.51], [-7.33, 10.95, 17.51], [-6.11, 10.03, 18.03], [1.92, 4.56, 18.73], [0.53, 0.91, 18.73], [3.66, 6.39, 19.42], [2.44, 5.47, 19.95], [0.0, 0.0, 19.95], [1.22, 6.38, 20.46], [-5.36, 8.11, 21.25], [2.89, 4.51, 21.15], [-8.23, 9.57, 21.86], [-4.71, 9.0, 22.43], [-7.17, 10.72, 22.3], [-5.74, 10.17, 22.73], [2.01, 4.04, 23.64], [0.32, 0.77, 23.72], [3.44, 6.2, 24.32], [2.23, 5.18, 24.72], [4.66, 7.11, 24.93], [0.77, 5.89, 24.64], [2.42, 4.59, 26.19], [-0.8, 0.76, 6.53], [1.07, 10.04, 7.21], [-0.17, 8.93, 7.59], [-2.72, 3.28, 8.17], [-1.26, 2.75, 8.32], [-3.02, 4.59, 8.99], [0.54, 8.31, 8.97], [-1.14, 6.36, 9.65], [-2.4, 5.53, 10.2], [0.04, 7.34, 10.15], [-3.59, 6.47, 10.69], [-0.53, 0.91, 11.4], [-1.92, 4.55, 11.39], [1.22, 10.03, 12.09], [0.0, 1.82, 12.62], [-2.44, 3.65, 12.62], [-1.22, 2.74, 13.15], [-2.97, 4.56, 13.84], [0.53, 8.21, 13.84], [-1.22, 6.39, 14.54], [-2.44, 5.47, 15.06], [0.0, 7.3, 15.06], [-3.66, 6.39, 15.59], [-0.53, 0.91, 16.29], [-1.92, 4.56, 16.29], [1.22, 10.03, 16.98], [0.0, 1.82, 17.51], [-2.44, 3.65, 17.51], [-1.22, 2.74, 18.03], [-2.97, 4.56, 18.73], [0.53, 8.21, 18.73], [-1.22, 6.39, 19.42], [-2.44, 5.47, 19.95], [0.0, 7.3, 19.95], [-3.66, 6.38, 20.47], [-0.54, 0.88, 21.19], [-1.88, 4.52, 21.1], [-3.38, 2.62, 22.17], [0.12, 1.71, 22.43], [-2.2, 3.69, 22.45], [-0.86, 2.9, 22.87], [-2.59, 4.79, 23.56], [0.33, 8.29, 23.87], [-1.61, 6.82, 25.05], [-2.6, 5.51, 25.0], [-0.04, 7.22, 25.01], [-4.08, 6.1, 25.25], [-2.3, 4.43, 26.14], [-4.16, 8.63, 48.67], [-6.4, 7.51, 49.47], [-7.39, 8.35, 47.13], [2.35, 3.76, 46.99], [-3.76, 8.38, 44.82], [-6.24, 7.43, 44.87], [-7.42, 8.36, 42.66], [2.33, 3.76, 42.66], [-3.75, 8.36, 40.47], [-6.22, 7.41, 40.47], [-7.42, 8.36, 38.28], [2.33, 3.76, 38.28], [-3.75, 8.36, 36.09], [-6.22, 7.41, 36.09], [-7.42, 8.36, 33.9], [2.33, 3.76, 33.9], [-3.76, 8.35, 31.73], [-6.26, 7.45, 31.61], [-7.52, 8.45, 29.4], [2.26, 3.8, 29.68], [-3.95, 8.57, 28.13], [-6.13, 7.41, 27.3], [0.73, 4.98, 48.67], [-1.52, 3.86, 49.47], [-2.5, 4.7, 47.13], [-2.54, 7.41, 46.99], [1.13, 4.73, 44.82], [-1.35, 3.78, 44.87], [-2.53, 4.71, 42.66], [-2.56, 7.41, 42.66], [1.13, 4.71, 40.47], [-1.33, 3.76, 40.47], [-2.53, 4.71, 38.28], [-2.56, 7.41, 38.28], [1.13, 4.71, 36.09], [-1.33, 3.76, 36.09], [-2.53, 4.71, 33.9], [-2.56, 7.41, 33.9], [1.05, 4.75, 31.79], [-1.36, 3.69, 31.77], [-2.49, 4.55, 29.55], [-2.39, 7.24, 29.68], [1.34, 4.94, 27.49], [-1.04, 3.65, 27.46], [-6.6, 4.98, 48.67], [-3.96, 11.16, 49.47], [-4.94, 12.0, 47.13], [-0.09, 0.11, 46.99], [-6.2, 4.73, 44.82], [-3.79, 11.08, 44.87], [-4.97, 12.01, 42.66], [-0.11, 0.11, 42.66], [-6.19, 4.71, 40.47], [-3.78, 11.06, 40.47], [-4.97, 12.01, 38.28], [-0.11, 0.11, 38.28], [-6.19, 4.71, 36.09], [-3.78, 11.06, 36.09], [-4.97, 12.01, 33.9], [-0.11, 0.11, 33.9], [-6.16, 4.74, 31.67], [-3.74, 11.06, 31.75], [-4.99, 11.94, 29.58], [4.71, 7.36, 29.39], [-1.74, 12.01, 27.37], [-4.18, 10.97, 27.31], [-1.72, 1.33, 48.67], [0.93, 7.51, 49.47], [-0.06, 8.35, 47.13], [-4.98, 3.76, 46.99], [-1.32, 1.08, 44.82], [1.09, 7.43, 44.87], [-0.09, 8.36, 42.66], [-5.0, 3.76, 42.66], [-1.31, 1.06, 40.47], [1.11, 7.41, 40.47], [-0.09, 8.36, 38.28], [-5.0, 3.76, 38.28], [-1.31, 1.06, 36.09], [1.11, 7.41, 36.09], [-0.09, 8.36, 33.9], [-5.0, 3.76, 33.9], [-1.26, 1.01, 31.67], [1.14, 7.44, 31.71], [-0.06, 8.48, 29.56], [-5.04, 3.83, 29.39], [-1.17, 0.93, 27.0], [1.08, 7.62, 27.32]], "largest_force_eV_per_A": 0.032}, "notes_on_the_results": {"warnings": ["Alone, the slab of SiO₂ has states deep in its gap, as a face that isn't fully reconstructed does. Its bare levels, the dipole and the work may therefore be far from a real surface's, and so may the line-up where the crystals hardly bond.", "Alone, the slab of SiO₂ has rearranged, moving an atom of O by 2.1 Å. Its bare levels are that slab's, and the work is measured against it.", "The method joins the film to the table's slab again only where under 0.5 J/m² of work is left, so this joined cell is the search's own, and may not be the lowest. A lower one would have a higher work, and could have another line-up and dipole.", "The comparison with measurements had each search's own bare slabs and joined cell, so it doesn't test a work that is found this way."]}, "run_times": ["structure search with the learned potential PET-MAD and D3 (232 atoms): 771 s on 16 vCPUs (AMD EPYC).", "r²SCAN+rVV10 potentials and edges of a bulk crystal in our DFT code, 2 runs (2 to 6 atoms): 6 to 8 s each on 16 vCPUs (AMD EPYC).", "HSE06 band edges of a bulk crystal in our DFT code, 2 runs (2 to 6 atoms): 8 to 15 s each on 16 vCPUs (AMD EPYC).", "r²SCAN+rVV10 relaxation of a slab in our DFT code, 3 runs (88 to 232 atoms): 83 to 772 s each on 16 vCPUs (AMD EPYC, Intel Xeon).", "r²SCAN+rVV10 single point of a slab in our DFT code, 3 runs (88 to 232 atoms): 48 to 318 s each on 16 vCPUs (AMD EPYC).", "r²SCAN+rVV10 single point of the table's slab in our DFT code (144 atoms): 62 s on 16 vCPUs (AMD EPYC).", "HSE06 band edges of SiO₂, at listed points and over the zone, in our DFT code (6 atoms): 9 s on 16 vCPUs (AMD EPYC).", "HSE06 band edges of AlSb, at listed points and over the zone, in our DFT code (2 atoms): 10 s on 16 vCPUs (AMD EPYC)."]}